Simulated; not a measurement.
{"property": "how strain changes a point defect's energies", "host": "4H-SiC", "formula": "SiC", "defect": "S on a site of C paired with a vacancy of C", "symbol": "S_C–v_C", "method": "Plane-wave PAW DFT, in a supercell of 400 sites with one k-point at Γ, Gaussian smearing of 0.01 eV and no symmetry, at 0 K and without vibrations, dispersion or spin–orbit coupling. Each charge starts from its own lowest site, structure and spin, which a search of many sites, rebonded shapes and random moves had found in r²SCAN and HSE06, without strain and with an older build. HSE06 relaxed the atoms to 0.005 eV/Å without strain, and to 0.01 at each strain of the series. DD-r²SCAN and r²SCAN each moved the atoms again, without strain. Each method has its own lattice and elastic constants, and its cutoff's middle is 390 eV in HSE06, 450 eV in DD-r²SCAN and 450 eV in r²SCAN. DD-r²SCAN is a dielectric-dependent global hybrid on r²SCAN, whose 15.1% of exact exchange is the inverse of r²SCAN's optical permittivity. G₀W₀ gives only the slope of the host's gap, on r²SCAN's orbitals and lattice and among 6×6×2 k-points. Each relaxed cell was searched for lower electronic states, with an open shell's net spin held. A strained one starts from the unstrained structure and magnetic order, so another form may come lower under strain. Dipoles come from the stress less the perfect supercell's, averaged over the defect's own symmetry. Charged formation energies have Kumagai and Oba's correction, with r²SCAN's static permittivity and its slope in the strain. Their dipoles take the band edge's own slope, in place of the program's estimated offset.", "known_error": "Against measurements, and as a share of their mean size, HSE06 missed the volumes of 12 dopants in Si, Ge, GaAs and diamond by 20% on average, the pressure shifts of 16 levels in Si, Ge, GaAs and InP by 19%, and the traceless dipoles of 6 defects in Si and diamond by 26%, with every clear sign right. Most of those levels' shifts are largely the band's own. No other host was checked, and so no oxide or nitride.", "definitions": "Strain and stress are positive in tension. The conventional cell's a lies along x and its b in the plane of x and y, and tensors are listed as xx, yy, zz, yz, xz and xy. The elastic dipole is minus the formation energy's slope in the strain, with the atoms' chemical potentials fixed. The relaxation volume is that energy's slope in the pressure, where 1 Å³ is 6.24 meV/GPa. It's the crystal's change of volume at a fixed number of sites. An atom's listed neighbours are only its nearest, and may leave out bonds that are over about a tenth longer. So these volumes and the series leave out the new site that a vacancy's atom may take elsewhere, which its formation volume and enthalpy would include. A charged defect's values depend on where its electrons go, and have the Fermi level tied to the valence band's top unless they name the conduction band. Where a strain splits either edge, dipoles and slopes take its mean, while the series takes the highest valence state and the lowest conduction one. Under biaxial strain the crystal is a film on the named plane with a free face, and under uniaxial stress a bar along the named direction with free sides, both by linear elasticity. Slopes are for the printed orientation under each equivalent plane or direction. The series takes at each sign the one that lowers the energy most, as if the defect could turn. Each charge is oriented and turned by itself, so the difference of two charges' printed slopes needn't be a level's. The values hold only for the printed form and its copies under the host's symmetry. Any form on an unlike site or along an unlike bond (basal instead of along c, or the reverse) wasn't strained, though it can lie close in energy and have slopes of the other sign.", "notes": ["By the search it can also take the charge +3 and +4, at which it wasn't strained."], "host_crystal": {"space_group": "P6_3mc", "a_b_c_Å": {"HSE06": [3.073, 3.073, 10.056], "DD-r²SCAN": [3.069, 3.069, 10.048], "r²SCAN": [3.078, 3.078, 10.077]}, "volume_per_atom_Å3": {"HSE06": 10.28, "DD-r²SCAN": 10.25, "r²SCAN": 10.33}, "bulk_modulus_GPa": {"HSE06": 233, "DD-r²SCAN": 235, "r²SCAN": 227}, "elastic_constants_in_HSE06_GPa": {"C11": 528, "C12": 115, "C13": 58, "C33": 577, "C44": 171, "C66": 207}, "band_gap_eV": {"HSE06": 3.15, "DD-r²SCAN": 3.51, "r²SCAN": 2.61}, "gap_under_pressure_meV_per_GPa": {"HSE06": 2.4, "DD-r²SCAN": 3.0, "r²SCAN": 2.2, "G₀W₀": 4.4}, "dipole_to_add_per_unit_charge_for_the_conduction_band_in_HSE06_eV": [-2.6, -2.6, 6.7, 0.0, 0.0, 0.0]}, "states": [{"charge": 2, "net_spin_μB": 0, "structure_in_HSE06": {"point_group_within_0.1_Å": "m", "in_words": "One S has 3 Si at 2.17 to 2.20 Å and 1 Si at 2.40 Å, and lies 0.16 Å from a site of C, which in the perfect crystal has 4 neighbours at a mean 1.88 Å. A site of C, which in the perfect crystal has 4 neighbours at a mean 1.88 Å, is empty, with 1 Si at 1.62 Å and 3 Si at 1.90 to 2.00 Å from its middle. The host's other largest moves are Si by 0.67 Å.", "nearest_atoms_Å": ["S -0.74 -0.43 1.19", "Si -0.66 -0.38 -1.21", "Si 0.84 2.18 -0.47", "Si 2.31 -0.36 -0.47", "Si 0.56 0.32 -3.17", "Si 0.97 0.56 2.08", "Si -0.78 -2.46 2.03", "Si -2.52 0.55 2.03"]}, "Bader_charges_and_volumes_in_HSE06": "S -1.57 e and 20.3 Å³; the perfect host's C -2.87 e and 16.3 Å³; the perfect host's Si +2.87 e and 4.3 Å³", "elastic_dipole_eV": {"HSE06": [11.6, 7.6, 14.0, 4.9, 8.5, 3.5], "DD-r²SCAN": [11.5, 8.1, 15.1, 5.0, 8.6, 2.9], "r²SCAN": [11.0, 8.7, 15.6, 4.7, 8.2, 2.0]}, "relaxation_volume_Å3": {"HSE06": 7.6, "DD-r²SCAN": 7.9, "r²SCAN": 8.3}, "relaxation_volume_with_the_Fermi_level_at_the_conduction_band_Å3": {"HSE06": 8.4, "DD-r²SCAN": 8.9, "r²SCAN": 9.1}, "slopes_of_the_formation_energy": {"meV_per_%_of_biaxial_strain": {"(0 0 1)": {"HSE06": -163, "DD-r²SCAN": -168, "r²SCAN": -169}}, "meV_per_%_of_strain_under_uniaxial_stress": {"[1 0 0], [1 1 0]": {"HSE06": -89, "DD-r²SCAN": -87, "r²SCAN": -82}, "[0 1 0]": {"HSE06": -16, "DD-r²SCAN": -27, "r²SCAN": -40}}}}, {"charge": 1, "net_spin_μB": 1, "structure_in_HSE06": {"point_group_within_0.04_Å": "m", "in_words": "One S has 3 Si at 2.15 to 2.16 Å and 1 Si at 2.44 Å, and lies on a site of C, which in the perfect crystal has 4 neighbours at a mean 1.88 Å. A site of C, which in the perfect crystal has 4 neighbours at a mean 1.88 Å, is empty, with 1 Si at 1.23 Å and 3 Si at 1.90 to 2.01 Å from its middle. The host's other largest moves are Si by 0.79 Å. The largest moments, in μB, are 0.19 on Si, 0.19 on Si and 0.13 on Si.", "nearest_atoms_Å": ["S -0.76 -0.44 1.22", "Si -0.30 -0.18 -1.16", "Si 0.69 2.21 -0.53", "Si 2.26 -0.51 -0.53", "Si 0.62 0.36 -3.23", "Si 0.96 0.56 2.04", "Si -0.76 -2.45 2.01", "Si -2.50 0.57 2.01"]}, "Bader_charges_and_volumes_in_HSE06": "S -1.59 e and 19.8 Å³", "elastic_dipole_eV": {"HSE06": [0.4, 10.0, 21.1, 3.2, 5.6, -8.3], "DD-r²SCAN": [0.7, 10.5, 21.7, 3.4, 5.8, -8.5], "r²SCAN": [1.0, 10.6, 21.3, 3.3, 5.6, -8.4]}, "relaxation_volume_Å3": {"HSE06": 7.3, "DD-r²SCAN": 7.5, "r²SCAN": 7.8}, "relaxation_volume_with_the_Fermi_level_at_the_conduction_band_Å3": {"HSE06": 7.6, "DD-r²SCAN": 8.0, "r²SCAN": 8.1}, "slopes_of_the_formation_energy": {"meV_per_%_of_biaxial_strain": {"(0 0 1)": {"HSE06": -61, "DD-r²SCAN": -73, "r²SCAN": -78}}, "meV_per_%_of_strain_under_uniaxial_stress": {"[1 0 0], [1 1 0]": {"HSE06": 34, "DD-r²SCAN": 30, "r²SCAN": 27}, "[0 1 0]": {"HSE06": -140, "DD-r²SCAN": -147, "r²SCAN": -147}}}}, {"charge": 0, "net_spin_μB": 0, "structure_in_HSE06": {"point_group_within_0.1_Å": "1", "in_words": "One S has 3 Si at 2.15 to 2.16 Å and 1 Si at 2.45 Å, and lies on a site of C, which in the perfect crystal has 4 neighbours at a mean 1.88 Å. One Si lies between the sites, with 2 C at 2.15 to 2.17 Å, 3 Si at 2.28 to 2.48 Å and 1 S at 2.45 Å. A site of C, which in the perfect crystal has 4 neighbours at a mean 1.88 Å, is empty, with 3 Si at 1.88 to 1.99 Å from its middle. A site of Si, which in the perfect crystal has 4 neighbours at a mean 1.88 Å, is empty, with 1 S at 1.82 Å and 2 C at 1.82 to 1.85 Å from its middle.", "nearest_atoms_Å": ["Si -0.52 -0.43 0.19", "S 1.16 1.29 -0.28", "C -1.83 1.22 -0.31", "C -0.32 0.34 2.20", "Si 1.23 -2.09 0.46", "Si -0.35 -1.19 -2.16", "Si -1.98 -2.15 0.45", "Si 1.23 3.33 0.42", "Si 2.97 0.36 0.43", "Si 1.22 1.37 -2.44"]}, "elastic_dipole_eV": {"HSE06": [18.2, -1.9, 18.1, -10.8, 1.1, 5.1], "DD-r²SCAN": [19.2, -1.4, 19.1, -11.1, 1.3, 5.0], "r²SCAN": [18.8, -1.2, 18.8, -10.7, 1.3, 4.9]}, "relaxation_volume_Å3": {"HSE06": 7.9, "DD-r²SCAN": 8.4, "r²SCAN": 8.6}, "slopes_of_the_formation_energy": {"meV_per_%_of_biaxial_strain": {"(0 0 1)": {"HSE06": -127, "DD-r²SCAN": -143, "r²SCAN": -143}}, "meV_per_%_of_strain_under_uniaxial_stress": {"[1 0 0]": {"HSE06": -172, "DD-r²SCAN": -181, "r²SCAN": -177}, "[1 1 0]": {"HSE06": -43, "DD-r²SCAN": -48, "r²SCAN": -48}, "[0 1 0]": {"HSE06": 64, "DD-r²SCAN": 57, "r²SCAN": 53}}}}], "levels": [{"transition": "(+2/+1)", "above_the_valence_band_eV": {"HSE06": 1.59, "DD-r²SCAN": 1.65, "r²SCAN": 1.14}, "growth_of_its_distance_from_the_valence_band_meV_per_GPa": {"HSE06": -2, "DD-r²SCAN": -2, "r²SCAN": -3}, "growth_of_its_distance_from_the_conduction_band_meV_per_GPa": {"HSE06": 5, "DD-r²SCAN": 5, "r²SCAN": 6}}, {"transition": "(+1/0)", "notes": ["These charges' lowest forms are different centres, on unlike sites, along unlike axes or with their parts exchanged. So this level and its shifts hold only if the defect can move from one to the other."], "above_the_valence_band_eV": {"HSE06": 1.69, "DD-r²SCAN": 1.86, "r²SCAN": 1.33}, "growth_of_its_distance_from_the_valence_band_meV_per_GPa": {"HSE06": 4, "DD-r²SCAN": 5, "r²SCAN": 5}, "growth_of_its_distance_from_the_conduction_band_meV_per_GPa": {"HSE06": -2, "DD-r²SCAN": -2, "r²SCAN": -3}}], "agreement_of_the_methods": "Each of the defect's volumes and slopes has 3 methods. Of the 17 that aren't close to zero, they agree on every sign, and their range is a median 9% of the largest size. They agree on the order of the charges' volumes.", "series_in_HSE06": {"hydrostatic_pressure": {"volume_change_%": [-1.5, 0.0, 1.5], "pressure_GPa": [3.6, 0.0, -3.38], "band_gap_eV": [3.154, 3.146, 3.137], "charge_+2": {"change_in_formation_energy_meV": [163, 0, -169], "the_same_at_the_conduction_band_meV": [179, 0, -187], "mean_distance_from_S_to_its_4_nearest_Si_Å": [2.228, 2.241, 2.254], "mean_distance_from_an_empty_site_of_C_to_its_neighbours_Å": [1.835, 1.852, 1.87]}, "charge_+1": {"change_in_formation_energy_meV": [156, 0, -161], "the_same_at_the_conduction_band_meV": [164, 0, -170], "mean_distance_from_S_to_its_3_nearest_Si_Å": [2.148, 2.157, 2.166], "mean_distance_from_an_empty_site_of_C_to_its_neighbours_Å": [1.746, 1.76, 1.774]}, "charge_0": {"change_in_formation_energy_meV": [170, 0, -176], "mean_distance_from_S_to_its_3_nearest_Si_Å": [2.149, 2.158, 2.167], "mean_distance_from_an_empty_site_of_C_to_its_neighbours_less_any_that_has_left_its_site_Å": [1.905, 1.921, 1.937]}, "(+2/+1)_above_the_valence_band_eV": [1.579, 1.587, 1.595], "(+1/0)_between_different_centres_above_the_valence_band_eV": [1.707, 1.693, 1.678]}, "biaxial_strain_on_(0 0 1)": {"strain_%": [-2.0, -1.0, 0.0, 1.0, 2.0], "stress_GPa": [-13.71, -6.58, 0.0, 6.06, 11.62], "volume_change_per_unit_strain": 1.8, "band_gap_eV": [2.986, 3.073, 3.146, 3.145, 3.042], "rise_of_the_valence_top_beyond_its_mean_slope_meV": [14, 3, 0, 62, 158], "charge_+2": {"change_in_formation_energy_meV": [211, 135, 0, -78, -145], "the_same_at_the_conduction_band_meV": [-108, -11, 0, -80, -353], "mean_distance_from_S_to_its_4_nearest_Si_Å": [2.216, 2.228, 2.241, 2.253, 2.265], "mean_distance_from_an_empty_site_of_C_to_its_neighbours_Å": [1.797, 1.824, 1.852, 1.878, 1.903]}, "charge_+1": {"change_in_formation_energy_meV": [64, 47, 0, -19, -48], "the_same_at_the_conduction_band_meV": [-96, -26, 0, -20, -152], "mean_distance_from_S_to_its_3_nearest_Si_Å": [2.126, 2.141, 2.157, 2.175, 2.195], "mean_distance_from_an_empty_site_of_C_to_its_neighbours_Å": [1.722, 1.74, 1.76, 1.783, 1.812]}, "charge_0": {"change_in_formation_energy_meV": [196, 113, 0, -143, -322], "mean_distance_from_S_to_its_3_nearest_Si_Å": [2.139, 2.149, 2.158, 2.167, 2.176], "mean_distance_from_an_empty_site_of_C_to_its_neighbours_less_any_that_has_left_its_site_Å": [1.889, 1.904, 1.921, 1.938, 1.959]}, "(+2/+1)_above_the_valence_band_eV": [1.439, 1.498, 1.587, 1.645, 1.684], "(+1/0)_between_different_centres_above_the_valence_band_eV": [1.825, 1.759, 1.693, 1.569, 1.419], "notes": ["At +1% and +2%, the two levels of the charge +1 are in reverse order, so these forms give it no stable range there, though another of its centres might."]}, "uniaxial_stress_along_[1 0 0]_unless_another_is_named": {"strain_%": [-1.0, 0.0, 1.0], "stress_GPa": [-5.12, 0.0, 4.87], "volume_change_per_unit_strain": 0.71, "band_gap_eV": [3.04, 3.146, 3.068], "rise_of_the_valence_top_beyond_its_mean_slope_meV": [55, 0, 50], "charge_+2": {"direction": ["[0 1 0]", null, "[1 0 0]"], "change_in_formation_energy_meV": [105, 0, -13], "the_same_at_the_conduction_band_meV": [-107, 0, -169], "mean_distance_from_S_to_its_4_nearest_Si_Å": [2.236, 2.241, 2.245], "mean_distance_from_an_empty_site_of_C_to_its_neighbours_Å": [1.842, 1.852, 1.862]}, "charge_+1": {"direction": ["[1 0 0]", null, "[0 1 0]"], "change_in_formation_energy_meV": [8, 0, -99], "the_same_at_the_conduction_band_meV": [-98, 0, -177], "mean_distance_from_S_to_its_3_nearest_Si_Å": [2.15, 2.157, 2.163], "mean_distance_from_an_empty_site_of_C_to_its_neighbours_Å": [1.754, 1.76, 1.769]}, "charge_0": {"direction": ["[0 1 0]", null, "[1 0 0]"], "change_in_formation_energy_meV": [-75, 0, -176], "mean_distance_from_S_to_its_3_nearest_Si_Å": [2.152, 2.158, 2.161], "mean_distance_from_an_empty_site_of_C_to_its_neighbours_less_any_that_has_left_its_site_Å": [1.916, 1.921, 1.931]}, "(+2/+1)_above_the_valence_band_eV": [1.49, 1.587, 1.501], "(+1/0)_between_different_centres_above_the_valence_band_eV": [1.609, 1.693, 1.616]}}, "run_times": ["HSE06 relaxation and search for lower states of the perfect supercell, in the DFT code (400 atoms): 36 s on one H200.", "HSE06 relaxation and search for lower states, in the DFT code, 3 runs (399 atoms): 37 to 54 s each on one H100.", "HSE06 relaxations and searches for lower states under strain of the perfect supercell, in the DFT code, 4 runs (400 atoms): 63 to 113 s each on one H200.", "HSE06 relaxations and searches for lower states under strain, in the DFT code, 3 runs (399 atoms): 213 to 236 s each on one H100.", "DD-r²SCAN relaxation and search for lower states of the perfect supercell, in the DFT code (400 atoms): 45 s on one H100.", "DD-r²SCAN relaxation and search for lower states, in the DFT code, 3 runs (399 atoms): 51 to 54 s each on one H100.", "r²SCAN relaxation and search for lower states of the perfect supercell, in the DFT code (400 atoms): 122 s on 16 vCPUs (AMD EPYC).", "r²SCAN relaxation and search for lower states, in the DFT code, 3 runs (399 atoms): 204 to 420 s each on 16 vCPUs (AMD EPYC 9755)."]}